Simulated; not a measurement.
{"formula": "Y2TiMoO8", "space_group": "I-4", "property": "orbital make-up of the electronic states", "method": {"name": "r²SCAN, with Löwdin's projections of the states", "program": "our DFT code", "known_error": "In our tests on 61 crystals, our DFT code and VASP agreed within 0.05 eV on a centre and 1 point on a share nine times in ten, but another choice of orbitals often changes a share by 10 to 60% of itself, and typically moves a centre by 0.1 eV, or by 0.3 for an early metal's d and 0.7 for a metal's p."}, "notes": ["Our DFT code projects the states on free atoms' orbitals, made orthogonal by Löwdin's method, and our own script averages over energy, so counts and shares are approximate.", "A shell's centre is the mean energy of the middle 80% of its filled states, over all its element's atoms, and its marks are the means around their 10% and 90% points. Its count includes its share of the bonds, so a formally empty shell has one too.", "What a shell has below the lowest energy that is counted, as in the 2s bands of N, O and F, is left out, so its count can be short.", "Energies are from the valence-band top, and states are counted down to −12 eV. A shell may have gaps between its marks, so its centre is a mean and needn't be a level. Weight in a distant band can pull a mark far out, and the centre too.", "The shares of the highest filled and the lowest empty state are means over any states that are degenerate with them. Those within 0.3 eV can differ, since a flatter band nearby can outweigh that state.", "The rest of the states lies in shells that aren't named, such as most elements' outer s, or in no orbital, as between the atoms. Most metals' empty p shells aren't projected on, so their neighbours' counts and shares take in part of that weight.", "The d shell of Y is wide enough to take in part of the neighbours' states, so its weight in the filled states can be too high.", "The remaining notes are on the crystal's structure and ground state.", "The gap in r²SCAN is typically 20 to 30% too narrow, by our tests."], "values": {"filled_shells": {"Y 4d": {"electrons_per_atom": 1.1, "centre_eV": -2.92, "lower_mark_eV": -5.2, "upper_mark_eV": -0.9}, "Ti 3d": {"electrons_per_atom": 2.0, "centre_eV": -2.2, "lower_mark_eV": -3.7, "upper_mark_eV": -1.3}, "Mo 4d": {"electrons_per_atom": 3.3, "centre_eV": -4.98, "lower_mark_eV": -5.4, "upper_mark_eV": -3.4}, "O 2p": {"electrons_per_atom": 4.8, "centre_eV": -2.31, "lower_mark_eV": -4.9, "upper_mark_eV": -0.5}}, "shares_within_0.3_eV_of_the_valence_band_top_percent": {"O 2p": 95, "Y 4d": 1, "Ti 3d": 1, "the rest": 2}, "shares_within_0.3_eV_of_the_conduction_band_bottom_percent": {"Mo 4d": 59, "O 2p": 31, "Y 4d": 5, "Ti 3d": 1, "the rest": 4}, "shares_of_the_highest_filled_state_percent": {"O 2p": 98, "Ti 3d": 1, "the rest": 1}, "shares_of_the_lowest_empty_state_percent": {"Mo 4d": 59, "O 2p": 28, "Y 4d": 9, "Ti 3d": 1, "the rest": 2}}, "structure": {"cell": {"a": 5.138, "c": 11.02}, "sites": [["Y", "2a", 0, 0, 0], ["Y", "2c", 0, 0.5, 0.25], ["Ti", "2b", 0, 0, 0.5], ["Mo", "2d", 0, 0.5, 0.75], ["O", "8g", 0.1613, 0.2517, 0.834], ["O", "8g", 0.1695, 0.7467, 0.4114]], "relaxed_in": "r²SCAN", "starting_structure": "a guess, made by putting other elements into another crystal's structure, and relaxing or resizing it with learned potentials"}, "ground_state": {"method": "r²SCAN", "program": "our DFT code", "energy_above_hull_meV_per_atom": 0, "magnetic_order": "none"}, "run_times": {"this_property": ["Our DFT code, r²SCAN single point with density of states (12 atoms, 6×6×6 k-mesh, 12×12×12 k-mesh for the density of states): 27 s on 16 vCPUs (AMD EPYC)."]}}